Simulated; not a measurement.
{"film": "amorphous InGaZnO₄ of low density (5.24 g/cm³)", "defect": "one H in an oxygen vacancy", "series": "Single H atoms in oxygen vacancies in amorphous InGaZnO₄ of low density (5.24 g/cm³), from site to site", "method": "Plane-wave PAW DFT in our DFT code, at the one k-point (¼, ¼, ¼) and at the film's own fixed lattice. r²SCAN found the structures, with the middle of a smooth cutoff at 330 eV in the searches and then at 540 eV. HSE06, DD-PBE0 and HISS are single points at those structures, at 510 eV. DD-PBE0 has 1/ε∞ = 0.307 of exact exchange, by the film's calculated ε∞, and HISS is a double range-separated hybrid. An even number of electrons was relaxed without spin, and then tested for a lower magnetic state in r²SCAN, but in the hybrids only at saddles with a narrow gap. \"HSE06, relaxed\" is no single point, but has each structure converged again in HSE06. At each charge DFT relaxed starting structures about the site, and for a full shell that stayed there a learned potential proposed more. The lowest form at the site was taken, which needn't be the lowest in the cell. Where hops were searched, it then settled, step by step, into any lower minimum that it reaches with its electrons kept, either over less than 0.2 eV or, if that minimum is no hop away, by a way no higher than its lowest hop. Values are for the settled form unless they say otherwise. Only forms with the H on metal were searched, and a hydroxyl beside trapped electrons may lie lower. Further electrons count as the defect's if a metal within 4.2 Å of the H has a good share of them, so their trap may be a new bond beside it. Some starts at −1 moved metals or an O by 1 to 3 Å to make room for one, and how fast such a form arises is unknown. The learned potential followed up only the first round of those starts, and only where that gave a new or lower form. A hop moves an O or H by over 1.5 Å to another site, or changes what an H is bonded to. It keeps any trapped electrons at every minimum and saddle on its way, and in r²SCAN has a barrier back of at least 0.15 eV. Its barrier is r²SCAN's highest saddle over the start, with no zero-point energy or correction for images. Where it has several, those within 0.1 eV of that one were tested too, and some lower ones, as where its prefactor is large. Its rate adds the waiting time over any of them that lengthens the wait by a quarter or more in some method. An untested one may still be the slowest. A rate is along that one way, and counts no time in any minimum but the start. A hop's end may fall further. A single hop may be undone, so these aren't the activation energies of diffusion. Climbing-image nudged elastic bands (NEBs) ran towards the likeliest neighbouring minima. A saddle was sought at each hump, and any that converged was relaxed down both sides, until saddles, or NEBs with no hump, joined the two ends, or a few rounds had run. The lowest hops found are given, with each sort of end in turn. Rates are from harmonic transition-state theory with quantum modes and no thermal expansion, times Skodje and Truhlar's tunnelling factor for a parabolic barrier. A prefactor is one saddle's rate divided by exp(−barrier/kT), so it includes the zero-point energy, which the barrier leaves out. Every method's rate has r²SCAN's prefactor, in which any other mode within 15 cm⁻¹ of zero counts as 15. The modes are the whole cell's, at the lower cutoff. Structures and charges are r²SCAN's. In, Ga and Zn count as bonded to O within 2.65, 2.35 and 2.5 Å, and to H within 2.45, 2.2 and 2.25. A bond to O is broken or made if it passes that by 0.15 Å on both sides. Coordinates are in Å from the O, the vacant site, the H or the middle of two H.", "film's_making": "The film is modelled by 8 cubic, periodic and stoichiometric cells of 168 atoms, with no surface and no hydrogen of their own. A learned potential cooled each from a melt, at 10 K/ps from 1,900 to 700 K, in a swollen box that it then released, which left it less dense, with wider voids. r²SCAN relaxed the cells to zero pressure, though a cube keeps a shear stress of about 1 GPa, and aged them: it put a vacancy (neutral, and +2) or a proton at each O, or a hydride beside each metal atom, relaxed, undid that and relaxed again, and kept any form that was over 0.04 eV lower with no O–O or metal–metal bond. A wider search can still find lower ones. A sputtered or ALD film isn't made so, and its structure may differ.", "known_errors": "At 34 sites r²SCAN's search was repeated with twice the effort and another seed. Of their 50 lowest barriers, 37 stayed within 0.05 eV. The rest moved by a median of 24%, and three several-fold, mostly as the defect began in another form. At the full cutoff and with opposite finite differences, 12 hops' r²SCAN prefactors moved by 0.08 of a decade (root mean square; 20%), but the harmonic approximation itself wasn't tested. Converged again in cells eight times as large, in r²SCAN at the lower cutoff, 61 barriers moved by 0.10 eV (root mean square; 12% of their mean), and most where the defect rearranges the film widely. Nine more had saddles whose filled level lay over r²SCAN's conduction edge or within 0.3 eV of it, and at least four of those ionised. Even with their electrons kept at the defect, the nine fell by 25% on average (17% in HSE06 at those structures), and two by over 75%. At the same structures, 31 r²SCAN barriers differed in VASP by 0.05 eV (root mean square; 6%). Against the RPA at the same structures, 36 barriers of defects with H were on average 12% lower in r²SCAN, and 7 to 8% in HSE06 and DD-PBE0, while HISS's scattered by 12%. For 24 of bare vacancies, the root mean square difference was 5% in HSE06 and DD-PBE0, 10% in r²SCAN and 14% in HISS.", "lab_check": "We found no measured barrier or rate that is known to be this defect's, so these values are unchecked. Models of films' anneals and transistors' drift that were built on like calculations have missed their tests against measurements.", "cell": {"atoms": "In24 Ga24 Zn24 O96", "side_Å": 13.11, "film's_density_g/cm³": 5.24}, "site": "cell 2, site 117 (In2Zn2), an O that was chosen at random, apart from its cell's others", "charges": [{"charge": "+1", "start": {"vacant_O_site_in_the_perfect_film": {"its_metals_(and_how_many_O_each_has)": "Zn at 1.99 Å (4 O), Zn at 2.00 Å (4 O), In at 2.05 Å (5 O), In at 2.16 Å (6 O)", "Bader_charge_e": -1.29, "electron's_potential_energy_over_the_mean_at_O_eV": -0.17}, "hydrogen_is": "H on metal", "hydrogen": [{"nearest_O_Å": 2.651, "its_metals": "Zn at 1.65 Å (3 O), In at 1.94 Å (5 O)", "Bader_charge_e": -0.42}]}, "search": "50 relaxations at neighbouring places, 46 NEBs and 53 saddles", "hops": [{"hop": "H moves among the metals", "saddles_on_the_way": 1, "H_moves_Å": [5.01], "film's_change": {"furthest_move": "O by 1.37 Å", "move_over_0.5_Å": "4 O and 2 Zn", "bonds_broken": "1 In–O, 1 Ga–O and 1 Zn–O", "bonds_made": "1 In–O, 1 Ga–O and 2 Zn–O"}, "saddle": {"its_unstable_mode_moves_most": "H", "hydrogen": [{"nearest_O_Å": 2.461, "its_metals": "Zn at 1.58 Å (3 O)", "Bader_charge_e": -0.37}], "atoms_within_3.5_Å_of_the_moving_H_xyz": "H 0.00 0.00 0.00; Zn 1.40 -0.14 -0.70; O -1.09 -0.93 2.00; O -0.35 2.31 0.94; Zn -1.52 1.07 1.87; O -0.68 1.46 -2.18; O 2.09 -1.69 0.40; Ga -0.53 2.69 -0.87; In -2.30 -1.71 0.57; O 1.31 -1.01 -2.47; O -0.63 -2.98 -0.21; O 2.12 1.39 -1.85; In 0.44 -2.58 1.76; Ga 0.82 0.70 -3.15; In 0.25 -2.68 -2.23", "imaginary_wavenumber_cm⁻¹": 103}, "end": {"hydrogen_is": "H on metal", "hydrogen": [{"nearest_O_Å": 2.63, "its_metals": "Zn at 1.80 Å (3 O), In at 1.86 Å (5 O)", "Bader_charge_e": -0.43}]}, "end_over_the_start_eV": {"r²SCAN": 0.71, "HSE06": 0.78, "DD-PBE0": 0.82, "HISS": 0.91, "HSE06, relaxed": 0.79}, "barrier_eV": {"r²SCAN": 1.54, "HSE06": 1.62, "DD-PBE0": 1.62, "HISS": 1.62, "HSE06, relaxed": 1.64}, "barrier's_range_across_methods": {"eV": 0.1, "percent_of_their_mean": 6}, "zero-point_change_eV": -0.01, "rates": {"100 °C": {"prefactor_THz": 2.0, "log10_of_the_rate_per_second": {"r²SCAN": -8.6, "HSE06": -9.5, "DD-PBE0": -9.6, "HISS": -9.6, "HSE06, relaxed": -9.9}, "range_in_decades": 1.3, "H's_rate_over_D's": 1.2}, "250 °C": {"prefactor_THz": 2.0, "log10_of_the_rate_per_second": {"r²SCAN": -2.6, "HSE06": -3.3, "DD-PBE0": -3.3, "HISS": -3.4, "HSE06, relaxed": -3.5}, "range_in_decades": 0.9, "H's_rate_over_D's": 1.1}, "400 °C": {"prefactor_THz": 1.9, "log10_of_the_rate_per_second": {"r²SCAN": 0.7, "HSE06": 0.2, "DD-PBE0": 0.2, "HISS": 0.1, "HSE06, relaxed": 0.0}, "range_in_decades": 0.7, "H's_rate_over_D's": 1.1}}}, {"hop": "from H on metal to a hydroxyl", "saddles_on_the_way": 3, "H_moves_Å": [2.09], "film's_change": {"furthest_move": "In by 2.94 Å", "move_over_0.5_Å": "1 In, 8 O, 3 Zn and 3 Ga", "bonds_broken": "4 In–O, 2 Ga–O and 3 Zn–O", "bonds_made": "1 In–O, 3 Ga–O and 7 Zn–O"}, "saddle": {"its_unstable_mode_moves_most": "H", "hydrogen": [{"nearest_O_Å": 1.573, "its_metals": "In at 1.86 Å (4 O), Zn at 2.11 Å (4 O)", "Bader_charge_e": -0.09}], "atoms_within_3.5_Å_of_the_moving_H_xyz": "H 0.00 0.00 0.00; O -0.56 0.43 -1.41; In 0.49 0.83 1.59; Zn -0.47 -1.49 -1.42; Ga 1.01 1.07 -2.24; O -0.72 2.47 0.94; O 1.56 -0.85 -2.08; Zn 2.33 -1.46 -0.43; In 0.06 -2.26 1.74; O -0.82 -2.81 -0.08; O 2.30 1.84 1.15; O -1.55 0.62 2.80; O 2.20 -2.34 1.19; Ga -0.90 3.24 -0.71", "imaginary_wavenumber_cm⁻¹": 1020}, "end": {"hydrogen_is": "a hydroxyl", "hydrogen": [{"nearest_O_Å": 0.977, "next_O_Å": 1.9, "between_those_O_Å": 2.83, "nearest_O's_metals": "Zn at 1.94 Å (4 O), Ga at 1.97 Å (5 O)", "Bader_charge_e": 0.59}], "trapped_electrons": {"of_the_highest_filled_level": "In with 4 O has 24% (and gains 0.77 e), In with 5 O has 10% (and gains 0.28 e)", "closest_of_those_metals": "In–In at 2.85 Å, against 3.42 in the perfect film"}}, "end_over_the_start_eV": {"r²SCAN": -0.18, "HSE06": -0.39, "DD-PBE0": -0.46, "HISS": -0.52, "HSE06, relaxed": -0.35}, "barrier_eV": {"r²SCAN": 1.56, "HSE06": 1.43, "DD-PBE0": 1.36, "HISS": 1.29, "HSE06, relaxed": 1.45}, "barrier's_range_across_methods": {"eV": 0.27, "percent_of_their_mean": 19}, "zero-point_change_eV": 0.04, "other_saddles_that_slow_it": [{"over_r²SCAN's_highest_eV": {"r²SCAN": -0.19, "HSE06": -0.13, "DD-PBE0": -0.1, "HISS": -0.04}, "imaginary_wavenumber_cm⁻¹": 60, "zero-point_change_eV": 0.02, "prefactor_THz": {"100 °C": 1.2, "250 °C": 1.2, "400 °C": 1.2}}], "rates": {"100 °C": {"prefactor_THz": 1.3, "log10_of_the_rate_per_second": {"r²SCAN": -9.0, "HSE06": -7.2, "DD-PBE0": -6.3, "HISS": -5.5, "HSE06, relaxed": -7.5}, "range_in_decades": 3.5, "H's_rate_over_D's": 2.8}, "250 °C": {"prefactor_THz": 1.0, "log10_of_the_rate_per_second": {"r²SCAN": -3.0, "HSE06": -1.8, "DD-PBE0": -1.2, "HISS": -0.6, "HSE06, relaxed": -2.0}, "range_in_decades": 2.4, "H's_rate_over_D's": 1.9}, "400 °C": {"prefactor_THz": 0.94, "log10_of_the_rate_per_second": {"r²SCAN": 0.3, "HSE06": 1.2, "DD-PBE0": 1.7, "HISS": 2.2, "HSE06, relaxed": 1.1}, "range_in_decades": 1.9, "H's_rate_over_D's": 1.7}}, "notes": ["Its rates, and H's over D's (in r²SCAN), count the other saddle given too, while the barrier and the prefactor beside them are those of r²SCAN's highest alone. A height over it is from single points at both saddles, as the search left them, with spin tested only at a narrow gap. Relaxed HSE06 takes HSE06's."]}, {"hop": "from H on metal to a hydroxyl", "saddles_on_the_way": 3, "H_moves_Å": [2.19], "film's_change": {"furthest_move": "In by 2.95 Å", "move_over_0.5_Å": "1 In, 6 O, 1 Zn and 1 Ga", "bonds_broken": "4 In–O, 1 Ga–O and 3 Zn–O", "bonds_made": "1 In–O and 4 Zn–O"}, "saddle": {"its_unstable_mode_moves_most": "H", "hydrogen": [{"nearest_O_Å": 1.545, "its_metals": "In at 1.83 Å (3 O), In at 2.18 Å (5 O)", "Bader_charge_e": -0.09}], "atoms_within_3.5_Å_of_the_moving_H_xyz": "H 0.00 0.00 0.00; O -0.90 0.74 1.01; In 1.45 1.08 -0.29; In 0.79 -2.02 0.15; O 0.06 2.53 -0.91; Ga -1.54 2.22 0.03; Zn -2.05 -0.77 1.77; O -1.01 -2.32 1.27; O 1.59 -1.44 1.98; In 0.28 1.08 2.77; O 1.92 1.61 1.67; O -0.22 -2.56 -1.63; Zn -0.09 -1.19 -2.89; O -2.81 1.26 -0.92", "imaginary_wavenumber_cm⁻¹": 1128}, "end": {"hydrogen_is": "a hydroxyl", "hydrogen": [{"nearest_O_Å": 0.972, "next_O_Å": 2.5, "between_those_O_Å": 2.98, "nearest_O's_metals": "Ga at 1.94 Å (4 O), Zn at 2.20 Å (5 O), In at 2.23 Å (5 O)", "Bader_charge_e": 0.55}], "trapped_electrons": {"of_the_highest_filled_level": "In with 3 O has 24% (and gains 0.87 e), In with 5 O has 6% (and gains 0.21 e)", "closest_of_those_metals": "In–In at 3.02 Å, against 3.42 in the perfect film"}}, "end_over_the_start_eV": {"r²SCAN": 0.46, "HSE06": 0.2, "DD-PBE0": 0.11, "HISS": 0.01, "HSE06, relaxed": 0.21}, "barrier_eV": {"r²SCAN": 1.64, "HSE06": 1.51, "DD-PBE0": 1.45, "HISS": 1.37, "HSE06, relaxed": 1.54}, "barrier's_range_across_methods": {"eV": 0.27, "percent_of_their_mean": 18}, "zero-point_change_eV": 0.05, "rates": {"100 °C": {"prefactor_THz": 0.4, "log10_of_the_rate_per_second": {"r²SCAN": -10.6, "HSE06": -8.8, "DD-PBE0": -8.0, "HISS": -6.9, "HSE06, relaxed": -9.2}, "range_in_decades": 3.6, "H's_rate_over_D's": 2.8}, "250 °C": {"prefactor_THz": 0.31, "log10_of_the_rate_per_second": {"r²SCAN": -4.3, "HSE06": -3.1, "DD-PBE0": -2.5, "HISS": -1.7, "HSE06, relaxed": -3.3}, "range_in_decades": 2.6, "H's_rate_over_D's": 1.9}, "400 °C": {"prefactor_THz": 0.29, "log10_of_the_rate_per_second": {"r²SCAN": -0.8, "HSE06": 0.2, "DD-PBE0": 0.6, "HISS": 1.2, "HSE06, relaxed": -0.1}, "range_in_decades": 2.0, "H's_rate_over_D's": 1.7}}}], "notes": ["The search ended while the defect was still finding lower forms, so few of this one's hops were tried."]}], "note_on_the_runs": "A run of rough relaxations has up to four, with the time of all and the steps of the longest.", "run_times": ["rough r²SCAN relaxations of a search, in our DFT code, 9 runs (168 atoms): 340 to 540 s each on 8 vCPUs (AMD EPYC).", "rough r²SCAN bands, with their saddles and descents, in our DFT code, 46 runs (168 atoms): 121 to 3,096 s each on 8 vCPUs (AMD EPYC, AMD EPYC 9755, Intel Xeon).", "rough r²SCAN relaxations of a search, in our DFT code, 9 runs (168 atoms): 631 to 1,977 s each on 4 vCPUs (AMD EPYC, AMD EPYC 9755, Intel Xeon).", "r²SCAN saddle search and single point, in our DFT code, 3 runs (168 atoms): 279 to 358 s each on 8 vCPUs (AMD EPYC).", "single points in HSE06, DD-PBE0, HISS, with the search for lower states, in our DFT code, 4 runs (168 atoms): 40 s each on one H100.", "HSE06 saddle search and single point, in our DFT code, 2 runs (168 atoms): 30 to 34 s each on one H100.", "r²SCAN relaxation and single point, in our DFT code, 3 runs (168 atoms): 187 to 237 s each on 8 vCPUs (AMD EPYC, AMD EPYC 9755).", "HSE06 relaxation and single point, in our DFT code, 2 runs (168 atoms): 23 s each on one H100.", "the whole cell's rough r²SCAN force constants, by finite differences, in our DFT code, 4 runs (168 atoms): 178 to 185 s each on one H100.", "single points in HSE06, DD-PBE0, HISS, with the search for lower states, in our DFT code, 2 runs (168 atoms): 38 to 47 s each on one H200.", "HSE06 saddle search and single point, in our DFT code (168 atoms): 30 s on one H200.", "HSE06 relaxation and single point, in our DFT code (168 atoms): 22 s on one H200.", "the whole cell's rough r²SCAN force constants, by finite differences, in our DFT code (168 atoms): 194 s on one H200.", "single points in r²SCAN, HSE06, DD-PBE0, HISS, with the search for lower states, in our DFT code, 3 runs (168 atoms): 41 to 51 s each on one H100."]}